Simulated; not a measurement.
{"series": "On bare rutile TiO₂(110), a reagent hands one Cl to one Ti atom, while the rest of it bonds to an O atom", "what_changes": "the reagent", "about": "These values are gathered from the members' own records, and the series may have further members that aren't given here. A pair of members is compared in the methods that have both. The methods disagree on it if two put it in opposite orders, each by more than any stated margin, and it's otherwise too close to tell if one is within that margin. Signs are counted likewise. A percentage is null where the mean size is within the margin. Agreement between methods doesn't show that they're right.", "quantities": [{"quantity": "the barrier from the lowest earlier minimum on the surface to the saddle, in eV", "methods_and_checks": ["A model of a step in thermal atomic layer etching. Materials and reagents are varied systematically, so this pair needn't be a known or workable etch. A star marks what is bound to the surface. Each gas is the one written molecule, though some would condense or form dimers, as those of Al and Ga do strongly. Plane-wave PAW DFT on slabs in the DFT code, with no zero-point terms. A learned potential proposed the structures, r²SCAN+rVV10 converged them, and any other method is a single point on those. This sort of step hasn't been checked against measurements on surfaces. RPBE has no dispersion term, so can put a state that dispersion binds, as it does a large adsorbed molecule, far too high. The methods' agreement is therefore also counted without it. A search with twice the effort and another seed led DFT to a highest saddle or a product over 0.1 eV lower in 8 of 28 repeated cases (by up to 1.19 eV), and to another sort of outcome in 3. On bare oxides alone, it found a lower one in 4 of 7. Products in which the halogen has also taken the site of one of the surface's O weren't sought, so the series leave out the few that turned up. "], "members": [{"member": "CCl₄", "note": "O* + CCl₄ → O–CCl₃* + Cl*. C goes to a bridging O that isn't bonded to that Ti atom. Other bonds have also changed by the path's end. Its path's highest saddle is another motion's."}, {"member": "COCl₂", "note": "O* + COCl₂ → O–COCl* + Cl*. C goes to a bridging O that isn't bonded to that Ti atom. Its own record lists a doubt.", "r²SCAN+rVV10": 0.6, "HSE06-D3(BJ)": 0.65, "rev-vdW-DF2": 0.6, "RPBE": 0.88, "ωB97M-V": 0.71}, {"member": "PCl₃", "note": "O* + PCl₃ → O–PCl₂* + Cl*. P goes to a bridging O of the same Ti atom. The total spin changes on the way. The P–O bond is already made at the path's start, so its saddle is only a later part's, and an earlier one may lie higher. Other bonds have also changed by the path's end. Another bond has changed by its saddle, so its barrier may be partly another reaction's. The gap all but closes on the way. HSE06-D3(BJ), RPBE and rev-vdW-DF2 are less sure here. Its own record lists a doubt.", "r²SCAN+rVV10": 0.01, "HSE06-D3(BJ)": -0.01, "rev-vdW-DF2": 0.03, "RPBE": 0.02}, {"member": "SOCl₂", "note": "O* + SOCl₂ → O–SOCl* + Cl*. S goes to a bridging O that isn't bonded to that Ti atom. Its own record lists a doubt.", "r²SCAN+rVV10": 0.24, "HSE06-D3(BJ)": 0.34, "rev-vdW-DF2": 0.2, "RPBE": 0.46, "ωB97M-V": 0.5}, {"member": "SO₂Cl₂", "note": "O* + SO₂Cl₂ → O–SO₂Cl* + Cl*. S goes to a bridging O that isn't bonded to that Ti atom. No path was converged up to one of its minima, so a higher saddle may lie there. Its own record lists a doubt. It counts from the gas bound at another site.", "r²SCAN+rVV10": 1.76, "HSE06-D3(BJ)": 1.92, "rev-vdW-DF2": 1.56, "RPBE": 1.59, "ωB97M-V": 2.16}], "agreement": {"margin": 0.03, "all methods but RPBE": {"on_each_member's_sign": {"agree": 3, "disagree": 0, "too_close_to_tell": 1}, "on_each_pair's_order": {"agree": 6, "disagree": 0}}, "all methods": {"on_each_member's_sign": {"agree": 3, "disagree": 0, "too_close_to_tell": 1}, "on_each_pair's_order": {"agree": 6, "disagree": 0}}, "HSE06-D3(BJ) against r²SCAN+rVV10": {"on_each_member's_sign": {"agree": 3, "disagree": 0, "too_close_to_tell": 1}, "on_each_pair's_order": {"agree": 6, "disagree": 0}, "mean_difference": 0.0725, "mean_absolute_difference_as_percent_of_the_mean_size": 12.6, "mean_absolute_difference_in_changes_between_members_as_percent_of_their_mean_size": 10.5}, "rev-vdW-DF2 against r²SCAN+rVV10": {"on_each_member's_sign": {"agree": 3, "disagree": 0, "too_close_to_tell": 1}, "on_each_pair's_order": {"agree": 6, "disagree": 0}, "mean_difference": -0.055, "mean_absolute_difference_as_percent_of_the_mean_size": 10.0, "mean_absolute_difference_in_changes_between_members_as_percent_of_their_mean_size": 12.5}, "ωB97M-V against r²SCAN+rVV10": {"on_each_member's_sign": {"agree": 3, "disagree": 0}, "on_each_pair's_order": {"agree": 3, "disagree": 0}, "mean_difference": 0.257, "mean_absolute_difference_as_percent_of_the_mean_size": 29.6, "mean_absolute_difference_in_changes_between_members_as_percent_of_their_mean_size": 19.1}, "RPBE against r²SCAN+rVV10": {"on_each_member's_sign": {"agree": 3, "disagree": 0, "too_close_to_tell": 1}, "on_each_pair's_order": {"agree": 6, "disagree": 0}, "mean_difference": 0.085, "mean_absolute_difference_as_percent_of_the_mean_size": 26.1, "mean_absolute_difference_in_changes_between_members_as_percent_of_their_mean_size": 27.8}}}, {"quantity": "the largest rise on the whole way from the reactants to the products, any desorption included, in eV", "methods_and_checks": ["A model of a step in thermal atomic layer etching. Materials and reagents are varied systematically, so this pair needn't be a known or workable etch. A star marks what is bound to the surface. Each gas is the one written molecule, though some would condense or form dimers, as those of Al and Ga do strongly. Plane-wave PAW DFT on slabs in the DFT code, with no zero-point terms. A learned potential proposed the structures, r²SCAN+rVV10 converged them, and any other method is a single point on those. This sort of step hasn't been checked against measurements on surfaces. RPBE has no dispersion term, so can put a state that dispersion binds, as it does a large adsorbed molecule, far too high. The methods' agreement is therefore also counted without it. A search with twice the effort and another seed led DFT to a highest saddle or a product over 0.1 eV lower in 8 of 28 repeated cases (by up to 1.19 eV), and to another sort of outcome in 3. On bare oxides alone, it found a lower one in 4 of 7. Products in which the halogen has also taken the site of one of the surface's O weren't sought, so the series leave out the few that turned up. "], "members": [{"member": "CCl₄", "note": "O* + CCl₄ → O–CCl₃* + Cl*. C goes to a bridging O that isn't bonded to that Ti atom. Other bonds have also changed by the path's end. Its path's highest saddle is another motion's."}, {"member": "COCl₂", "note": "O* + COCl₂ → O–COCl* + Cl*. C goes to a bridging O that isn't bonded to that Ti atom. Its own record lists a doubt.", "r²SCAN+rVV10": 0.6, "HSE06-D3(BJ)": 0.65, "rev-vdW-DF2": 0.6, "RPBE": 1.02, "ωB97M-V": 0.71}, {"member": "PCl₃", "note": "O* + PCl₃ → O–PCl₂* + Cl*. P goes to a bridging O of the same Ti atom. The total spin changes on the way. The P–O bond is already made at the path's start, so its saddle is only a later part's, and an earlier one may lie higher. Other bonds have also changed by the path's end. Another bond has changed by its saddle, so its barrier may be partly another reaction's. The gap all but closes on the way. HSE06-D3(BJ), RPBE and rev-vdW-DF2 are less sure here. Its own record lists a doubt.", "r²SCAN+rVV10": 0.01, "HSE06-D3(BJ)": 0.0, "rev-vdW-DF2": 0.03, "RPBE": 1.3}, {"member": "SOCl₂", "note": "O* + SOCl₂ → O–SOCl* + Cl*. S goes to a bridging O that isn't bonded to that Ti atom. Its own record lists a doubt.", "r²SCAN+rVV10": 0.24, "HSE06-D3(BJ)": 0.34, "rev-vdW-DF2": 0.2, "RPBE": 0.75, "ωB97M-V": 0.5}, {"member": "SO₂Cl₂", "note": "O* + SO₂Cl₂ → O–SO₂Cl* + Cl*. S goes to a bridging O that isn't bonded to that Ti atom. No path was converged up to one of its minima, so a higher saddle may lie there. Its own record lists a doubt. It counts from the gas bound at another site.", "r²SCAN+rVV10": 1.76, "HSE06-D3(BJ)": 1.92, "rev-vdW-DF2": 1.56, "RPBE": 1.85, "ωB97M-V": 2.16}], "agreement": {"margin": 0.03, "all methods but RPBE": {"on_each_member's_sign": {"agree": 3, "disagree": 0, "too_close_to_tell": 1}, "on_each_pair's_order": {"agree": 6, "disagree": 0}}, "all methods": {"on_each_member's_sign": {"agree": 3, "disagree": 0, "too_close_to_tell": 1}, "on_each_pair's_order": {"agree": 4, "disagree": 2}}, "HSE06-D3(BJ) against r²SCAN+rVV10": {"on_each_member's_sign": {"agree": 3, "disagree": 0, "too_close_to_tell": 1}, "on_each_pair's_order": {"agree": 6, "disagree": 0}, "mean_difference": 0.075, "mean_absolute_difference_as_percent_of_the_mean_size": 12.3, "mean_absolute_difference_in_changes_between_members_as_percent_of_their_mean_size": 10.0}, "rev-vdW-DF2 against r²SCAN+rVV10": {"on_each_member's_sign": {"agree": 3, "disagree": 0, "too_close_to_tell": 1}, "on_each_pair's_order": {"agree": 6, "disagree": 0}, "mean_difference": -0.055, "mean_absolute_difference_as_percent_of_the_mean_size": 10.0, "mean_absolute_difference_in_changes_between_members_as_percent_of_their_mean_size": 12.5}, "ωB97M-V against r²SCAN+rVV10": {"on_each_member's_sign": {"agree": 3, "disagree": 0}, "on_each_pair's_order": {"agree": 3, "disagree": 0}, "mean_difference": 0.257, "mean_absolute_difference_as_percent_of_the_mean_size": 29.6, "mean_absolute_difference_in_changes_between_members_as_percent_of_their_mean_size": 19.1}, "RPBE against r²SCAN+rVV10": {"on_each_member's_sign": {"agree": 3, "disagree": 0, "too_close_to_tell": 1}, "on_each_pair's_order": {"agree": 4, "disagree": 2}, "mean_difference": 0.578, "mean_absolute_difference_as_percent_of_the_mean_size": 88.5, "mean_absolute_difference_in_changes_between_members_as_percent_of_their_mean_size": 65.8}}}, {"quantity": "the saddle's energy from the gas, in eV", "methods_and_checks": ["A model of a step in thermal atomic layer etching. Materials and reagents are varied systematically, so this pair needn't be a known or workable etch. A star marks what is bound to the surface. Each gas is the one written molecule, though some would condense or form dimers, as those of Al and Ga do strongly. Plane-wave PAW DFT on slabs in the DFT code, with no zero-point terms. A learned potential proposed the structures, r²SCAN+rVV10 converged them, and any other method is a single point on those. This sort of step hasn't been checked against measurements on surfaces. RPBE has no dispersion term, so can put a state that dispersion binds, as it does a large adsorbed molecule, far too high. The methods' agreement is therefore also counted without it. A search with twice the effort and another seed led DFT to a highest saddle or a product over 0.1 eV lower in 8 of 28 repeated cases (by up to 1.19 eV), and to another sort of outcome in 3. On bare oxides alone, it found a lower one in 4 of 7. Products in which the halogen has also taken the site of one of the surface's O weren't sought, so the series leave out the few that turned up. "], "members": [{"member": "CCl₄", "note": "O* + CCl₄ → O–CCl₃* + Cl*. C goes to a bridging O that isn't bonded to that Ti atom. Other bonds have also changed by the path's end. Its path's highest saddle is another motion's."}, {"member": "COCl₂", "note": "O* + COCl₂ → O–COCl* + Cl*. C goes to a bridging O that isn't bonded to that Ti atom. Its own record lists a doubt.", "r²SCAN+rVV10": -0.29, "HSE06-D3(BJ)": -0.25, "rev-vdW-DF2": -0.12, "RPBE": 1.02, "ωB97M-V": -0.21}, {"member": "PCl₃", "note": "O* + PCl₃ → O–PCl₂* + Cl*. P goes to a bridging O of the same Ti atom. The total spin changes on the way. The P–O bond is already made at the path's start, so its saddle is only a later part's, and an earlier one may lie higher. Other bonds have also changed by the path's end. Another bond has changed by its saddle, so its barrier may be partly another reaction's. The gap all but closes on the way. HSE06-D3(BJ), RPBE and rev-vdW-DF2 are less sure here. Its own record lists a doubt.", "r²SCAN+rVV10": -0.82, "HSE06-D3(BJ)": -0.65, "rev-vdW-DF2": -0.48, "RPBE": 1.3}, {"member": "SOCl₂", "note": "O* + SOCl₂ → O–SOCl* + Cl*. S goes to a bridging O that isn't bonded to that Ti atom. Its own record lists a doubt.", "r²SCAN+rVV10": -0.8, "HSE06-D3(BJ)": -0.76, "rev-vdW-DF2": -0.64, "RPBE": 0.75, "ωB97M-V": -0.61}, {"member": "SO₂Cl₂", "note": "O* + SO₂Cl₂ → O–SO₂Cl* + Cl*. S goes to a bridging O that isn't bonded to that Ti atom. No path was converged up to one of its minima, so a higher saddle may lie there. Its own record lists a doubt.", "r²SCAN+rVV10": 0.76, "HSE06-D3(BJ)": 0.84, "rev-vdW-DF2": 0.78, "RPBE": 1.85, "ωB97M-V": 1.06}], "agreement": {"margin": 0.03, "all methods but RPBE": {"on_each_member's_sign": {"agree": 4, "disagree": 0}, "on_each_pair's_order": {"agree": 5, "disagree": 0, "too_close_to_tell": 1}}, "all methods": {"on_each_member's_sign": {"agree": 1, "disagree": 3}, "on_each_pair's_order": {"agree": 4, "disagree": 1, "too_close_to_tell": 1}}, "HSE06-D3(BJ) against r²SCAN+rVV10": {"on_each_member's_sign": {"agree": 4, "disagree": 0}, "on_each_pair's_order": {"agree": 5, "disagree": 0, "too_close_to_tell": 1}, "mean_difference": 0.0825, "mean_absolute_difference_as_percent_of_the_mean_size": 12.4, "mean_absolute_difference_in_changes_between_members_as_percent_of_their_mean_size": 8.2}, "rev-vdW-DF2 against r²SCAN+rVV10": {"on_each_member's_sign": {"agree": 4, "disagree": 0}, "on_each_pair's_order": {"agree": 5, "disagree": 0, "too_close_to_tell": 1}, "mean_difference": 0.172, "mean_absolute_difference_as_percent_of_the_mean_size": 25.8, "mean_absolute_difference_in_changes_between_members_as_percent_of_their_mean_size": 18.5}, "ωB97M-V against r²SCAN+rVV10": {"on_each_member's_sign": {"agree": 3, "disagree": 0}, "on_each_pair's_order": {"agree": 3, "disagree": 0}, "mean_difference": 0.19, "mean_absolute_difference_as_percent_of_the_mean_size": 30.8, "mean_absolute_difference_in_changes_between_members_as_percent_of_their_mean_size": 14.1}, "RPBE against r²SCAN+rVV10": {"on_each_member's_sign": {"agree": 1, "disagree": 3}, "on_each_pair's_order": {"agree": 4, "disagree": 1, "too_close_to_tell": 1}, "mean_difference": 1.52, "mean_absolute_difference_as_percent_of_the_mean_size": 227.3, "mean_absolute_difference_in_changes_between_members_as_percent_of_their_mean_size": 63.4}}}, {"quantity": "the adsorption energy, in eV", "methods_and_checks": ["A model of a step in thermal atomic layer etching. Materials and reagents are varied systematically, so this pair needn't be a known or workable etch. A star marks what is bound to the surface. Each gas is the one written molecule, though some would condense or form dimers, as those of Al and Ga do strongly. Plane-wave PAW DFT on slabs in the DFT code, with no zero-point terms. A learned potential proposed the structures, r²SCAN+rVV10 converged them, and any other method is a single point on those. This sort of step hasn't been checked against measurements on surfaces. RPBE has no dispersion term, so can put a state that dispersion binds, as it does a large adsorbed molecule, far too high. The methods' agreement is therefore also counted without it. A search with twice the effort and another seed led DFT to a highest saddle or a product over 0.1 eV lower in 8 of 28 repeated cases (by up to 1.19 eV), and to another sort of outcome in 3. On bare oxides alone, it found a lower one in 4 of 7. Products in which the halogen has also taken the site of one of the surface's O weren't sought, so the series leave out the few that turned up. "], "members": [{"member": "CCl₄", "note": "O* + CCl₄ → O–CCl₃* + Cl*. Its own record lists a doubt.", "r²SCAN+rVV10": -0.73, "HSE06-D3(BJ)": -0.82, "rev-vdW-DF2": -0.58, "RPBE": 0.44}, {"member": "COCl₂", "note": "O* + COCl₂ → O–COCl* + Cl*. Its own record lists a doubt.", "r²SCAN+rVV10": -0.89, "HSE06-D3(BJ)": -0.9, "rev-vdW-DF2": -0.72, "RPBE": 0.14, "ωB97M-V": -0.92}, {"member": "PCl₃", "note": "O* + PCl₃ → O–PCl₂* + Cl*. The gas is bound as an adduct, by its P to the surface's O. An electron has already passed. The gap all but closes on the way. HSE06-D3(BJ), RPBE and rev-vdW-DF2 are less sure here. Its own record lists a doubt.", "r²SCAN+rVV10": -0.84, "HSE06-D3(BJ)": -0.65, "rev-vdW-DF2": -0.51, "RPBE": 1.27}, {"member": "SOCl₂", "note": "O* + SOCl₂ → O–SOCl* + Cl*. Its own record lists a doubt.", "r²SCAN+rVV10": -1.04, "HSE06-D3(BJ)": -1.1, "rev-vdW-DF2": -0.84, "RPBE": 0.29, "ωB97M-V": -1.1}, {"member": "SO₂Cl₂", "note": "O* + SO₂Cl₂ → O–SO₂Cl* + Cl*. Its own record lists a doubt.", "r²SCAN+rVV10": -1.0, "HSE06-D3(BJ)": -1.08, "rev-vdW-DF2": -0.78, "RPBE": 0.26, "ωB97M-V": -1.1}], "agreement": {"margin": 0.03, "all methods but RPBE": {"on_each_member's_sign": {"agree": 5, "disagree": 0}, "on_each_pair's_order": {"agree": 8, "disagree": 1, "too_close_to_tell": 1}}, "all methods": {"on_each_member's_sign": {"agree": 0, "disagree": 5}, "on_each_pair's_order": {"agree": 6, "disagree": 3, "too_close_to_tell": 1}}, "HSE06-D3(BJ) against r²SCAN+rVV10": {"on_each_member's_sign": {"agree": 5, "disagree": 0}, "on_each_pair's_order": {"agree": 8, "disagree": 1, "too_close_to_tell": 1}, "mean_difference": -0.01, "mean_absolute_difference_as_percent_of_the_mean_size": 9.6, "mean_absolute_difference_in_changes_between_members_as_percent_of_their_mean_size": 80.8}, "rev-vdW-DF2 against r²SCAN+rVV10": {"on_each_member's_sign": {"agree": 5, "disagree": 0}, "on_each_pair's_order": {"agree": 9, "disagree": 1}, "mean_difference": 0.214, "mean_absolute_difference_as_percent_of_the_mean_size": 23.8, "mean_absolute_difference_in_changes_between_members_as_percent_of_their_mean_size": 52.6}, "ωB97M-V against r²SCAN+rVV10": {"on_each_member's_sign": {"agree": 3, "disagree": 0}, "on_each_pair's_order": {"agree": 2, "disagree": 0, "too_close_to_tell": 1}, "mean_difference": -0.0633, "mean_absolute_difference_as_percent_of_the_mean_size": 6.5, "mean_absolute_difference_in_changes_between_members_as_percent_of_their_mean_size": 46.7}, "RPBE against r²SCAN+rVV10": {"on_each_member's_sign": {"agree": 0, "disagree": 5}, "on_each_pair's_order": {"agree": 6, "disagree": 3, "too_close_to_tell": 1}, "mean_difference": 1.38, "mean_absolute_difference_as_percent_of_the_mean_size": 153.3, "mean_absolute_difference_in_changes_between_members_as_percent_of_their_mean_size": 297.4}}}, {"quantity": "the reaction energy, in eV", "methods_and_checks": ["A model of a step in thermal atomic layer etching. Materials and reagents are varied systematically, so this pair needn't be a known or workable etch. A star marks what is bound to the surface. Each gas is the one written molecule, though some would condense or form dimers, as those of Al and Ga do strongly. Plane-wave PAW DFT on slabs in the DFT code, with no zero-point terms. A learned potential proposed the structures, r²SCAN+rVV10 converged them, and any other method is a single point on those. This sort of step hasn't been checked against measurements on surfaces. RPBE has no dispersion term, so can put a state that dispersion binds, as it does a large adsorbed molecule, far too high. The methods' agreement is therefore also counted without it. A search with twice the effort and another seed led DFT to a highest saddle or a product over 0.1 eV lower in 8 of 28 repeated cases (by up to 1.19 eV), and to another sort of outcome in 3. On bare oxides alone, it found a lower one in 4 of 7. Products in which the halogen has also taken the site of one of the surface's O weren't sought, so the series leave out the few that turned up. "], "members": [{"member": "CCl₄", "note": "O* + CCl₄ → O–CCl₃* + Cl*. Other bonds changed too, so its value isn't this step's."}, {"member": "COCl₂", "note": "O* + COCl₂ → O–COCl* + Cl*. Its own record lists a doubt.", "r²SCAN+rVV10": -2.36, "HSE06-D3(BJ)": -2.41, "rev-vdW-DF2": -2.02, "RPBE": -0.89, "ωB97M-V": -2.42}, {"member": "PCl₃", "note": "O* + PCl₃ → O–PCl₂* + Cl*. The gap all but closes on the way. It's to the lowest product that was found, and not the path's own. Its own record lists a doubt.", "r²SCAN+rVV10": -2.09, "HSE06-D3(BJ)": -2.26, "rev-vdW-DF2": -1.82, "RPBE": -0.54}, {"member": "SOCl₂", "note": "O* + SOCl₂ → O–SOCl* + Cl*. Its own record lists a doubt. ", "r²SCAN+rVV10": -2.11, "HSE06-D3(BJ)": -2.29, "rev-vdW-DF2": -1.72, "RPBE": -0.41, "ωB97M-V": -2.32}, {"member": "SO₂Cl₂", "note": "O* + SO₂Cl₂ → O–SO₂Cl* + Cl*. Its own record lists a doubt.", "r²SCAN+rVV10": -2.36, "HSE06-D3(BJ)": -2.57, "rev-vdW-DF2": -1.96, "RPBE": -0.76, "ωB97M-V": -2.53}], "agreement": {"margin": 0.03, "all methods but RPBE": {"on_each_member's_sign": {"agree": 4, "disagree": 0}, "on_each_pair's_order": {"agree": 4, "disagree": 1, "too_close_to_tell": 1}}, "all methods": {"on_each_member's_sign": {"agree": 4, "disagree": 0}, "on_each_pair's_order": {"agree": 4, "disagree": 1, "too_close_to_tell": 1}}, "HSE06-D3(BJ) against r²SCAN+rVV10": {"on_each_member's_sign": {"agree": 4, "disagree": 0}, "on_each_pair's_order": {"agree": 4, "disagree": 0, "too_close_to_tell": 2}, "mean_difference": -0.153, "mean_absolute_difference_as_percent_of_the_mean_size": 6.8, "mean_absolute_difference_in_changes_between_members_as_percent_of_their_mean_size": 46.2}, "rev-vdW-DF2 against r²SCAN+rVV10": {"on_each_member's_sign": {"agree": 4, "disagree": 0}, "on_each_pair's_order": {"agree": 4, "disagree": 0, "too_close_to_tell": 2}, "mean_difference": 0.35, "mean_absolute_difference_as_percent_of_the_mean_size": 15.7, "mean_absolute_difference_in_changes_between_members_as_percent_of_their_mean_size": 41.5}, "ωB97M-V against r²SCAN+rVV10": {"on_each_member's_sign": {"agree": 3, "disagree": 0}, "on_each_pair's_order": {"agree": 2, "disagree": 0, "too_close_to_tell": 1}, "mean_difference": -0.147, "mean_absolute_difference_as_percent_of_the_mean_size": 6.4, "mean_absolute_difference_in_changes_between_members_as_percent_of_their_mean_size": 60.0}, "RPBE against r²SCAN+rVV10": {"on_each_member's_sign": {"agree": 4, "disagree": 0}, "on_each_pair's_order": {"agree": 4, "disagree": 0, "too_close_to_tell": 2}, "mean_difference": 1.58, "mean_absolute_difference_as_percent_of_the_mean_size": 70.9, "mean_absolute_difference_in_changes_between_members_as_percent_of_their_mean_size": 69.8}}}]}